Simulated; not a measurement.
{"title": "Electromigration barriers: the Si interstitial in YSi", "crystal": {"formula": "YSi", "structure": "CrB type", "space group": "Cmcm (63)", "r²SCAN conventional cell's edges in Å, and its angles": [4.285, 10.562, 3.841, 90.0, 90.0, 90.0]}, "method": "Plane-wave PAW DFT in our DFT code, in a periodic cell of 96 sites, at the perfect crystal's lattice at 0 K, with no spin–orbit coupling or zero-point energy. The learned potential PET-MAD proposed the starting structures, and gives none of the values. Structures and vibrations are r²SCAN's, without spin, with 0.25 eV of Gaussian smearing and k-points about 0.23 Å⁻¹ apart. Energies are single points on an interpolated mesh that is three times as fine, extrapolated from 0.15 eV of smearing to none, each with a search for lower electronic and magnetic states at 0.40 Å⁻¹. PBEsol and RPBE take those structures, scaled to their own volumes of the crystal. The smooth cutoff's middle is 360 eV in r²SCAN and 360 eV in the others. Each energy is corrected to zero pressure, by r²SCAN's stress and bulk modulus. The vibrations of the saddle of hop 3 and the saddle of hop 4 were run separately, in 10 minutes on an H100, and aren't among its listed runs.", "lab_check": "This method missed its lab check. The main method differed from the measured values of 12 energies of vacancies' formation and migration by 12% on average; 5 elements' activation energies of self-diffusion by 3% on average; 5 elements' diffusion coefficients at high temperatures by a factor of 6.9 on average (all too low); 7 tracers' activation energies in compounds by 27% on average (5 too high); and 4 tracers' diffusion coefficients in compounds by a factor of 110 on average (all too low). Those are in Al, Co, Cu, Mo, MoSi2, Ni2Si, Ni3Al, NiAl, TiAl and W, and we found no firm value for Ru, Rh or Ir. Only the compounds' tracers were outside our limits. Compounds were taken as exactly stoichiometric, though a slight excess of one element can move their energies by more than these misses.", "our_tests": "In r²SCAN, in five or six crystals of high symmetry, cells of over twice the size moved 24 single defects' formation energies by 2% on average (0.13 eV at most), and 10 vacancies' barriers by 2% (0.08 eV). One of those cells' 9 searches for an interstitial missed its lowest form, by 0.2 eV. Denser k-points moved such energies by under 1% on average, and prefactors by up to threefold. A second search, on another potential, repeated 20 of 20 defects' barriers, and VASP's single points differed on 13 by under 1% on average (0.04 eV at most). A search can still miss a lower form or route. ", "about": "As this defect travels it carries 1 Si atom with it. A migration barrier is the highest saddle of the lowest route found on which the defect advances without end, over the lowest form that has the same atoms, which needn't lie on that route. How much it carries depends on its number too, so the activation energy adds its formation energy, with atoms taken from or given to the bulk. That is an effective energy at 300 °C, with the chemical potentials that the bulk's single defects set at the exact composition. Rates are from classical harmonic transition-state theory, with the forms in equilibrium with each other, and are poor for barriers under about 0.15 eV. All methods use r²SCAN's vibrations of all the free atoms, in which any mode under 1.0 THz counts as that, but for a saddle's unstable one. Diffusion is that of a walk on the listed hops. A hop with no prefactor of its own takes that of r²SCAN's limiting one, and a form with no vibrations of its own takes the entropy of r²SCAN's lowest. The walk's count of parallel paths can be threefold off. The temperatures stand for a working chip, an accelerated test and the hottest step in making its wiring, at zero pressure. The current's force isn't calculated here. Lengths are in Å, volumes in Å³, charges in e and moments in μB. Bader charges are rough, and are left out where the program found their basins unstable.", "search": {"about": "The potential tried the extra atom's hops, alone and in exchange with a neighbour. The defect could have at most two further misplaced atoms or empty sites, within about 5 Å. It sought no saddle over 7 eV. r²SCAN screened the likely hops by single points, and refined the lowest routes by climbing-image elastic bands.", "on the potential": {"forms": 5, "elastic bands": 600}, "in r²SCAN": {"single points": 22, "relaxations": 8, "elastic bands": 9}}, "effective formation energy of its lowest form, eV": {"r²SCAN": 3.18, "PBEsol": 2.87, "RPBE": 2.93, "spread": "0.31 eV, or 10% of their mean size"}, "supercell": [[-8.57, -10.5623, 0.0], [8.57, -10.5623, 0.0], [-8.57, 0.0, 11.5222]], "perfect crystal, in r²SCAN": {"Si": {"mean Bader charge": -1.51, "mean Bader volume": 26.7}, "Y": {"mean Bader charge": 1.51, "mean Bader volume": 16.8}}, "forms, with energies over each method's lowest": [{"form": 1, "energy, eV": {"r²SCAN": 0.0, "PBEsol": 0.0, "RPBE": 0.0}, "in r²SCAN": {"parts": [{"part": "Si interstitial", "neighbours": {"Si": "2 at 2.37, 1 at 2.88", "Y": "2 at 2.56, 2 at 2.64"}, "Bader charge": -1.13, "Bader volume": 19.4}], "structure": {"elements, in order": "Si49Y48", "positions": [[-10.642, -9.792, 10.5078], [-10.7011, -11.3742, 8.6249], [-6.4275, -9.7826, 6.7021], [-6.4275, -11.4269, 4.8373], [-6.4275, -9.765, 10.5572], [-6.4275, -11.3494, 8.6401], [-4.2843, -4.4875, 6.7168], [-4.2624, -6.0724, 4.8067], [-4.2918, -4.477, 10.5594], [-4.2925, -6.0753, 8.636], [-4.2844, -15.0499, 6.7255], [-4.2926, -16.6376, 4.8064], [-4.2669, -15.0421, 10.5638], [-4.2624, -16.6349, 8.6356], [-2.0721, -9.7918, 2.9347], [-2.0888, -11.3907, 0.9602], [-2.1425, -9.7752, 6.7213], [-2.1312, -11.3741, 4.8176], [-2.213, -9.7919, 10.5079], [-2.1539, -11.3742, 8.625], [0.0068, -4.4769, 2.8828], [0.0121, -6.0694, 0.9601], [-8.5707, -15.0498, 6.7255], [0.0075, -6.0752, 4.8063], [-8.5882, -15.042, 10.5637], [-8.5927, -16.6349, 8.6356], [-6.4274, -9.7548, 2.9056], [-6.4274, -11.2932, 0.9603], [-0.0183, -15.042, 2.8786], [-0.044, -16.627, 0.9601], [-8.5707, -4.4875, 6.7169], [-0.0227, -16.6348, 4.8068], [-8.5632, -4.477, 10.5595], [-8.5625, -6.0753, 8.636], [2.1425, -9.7649, 2.8853], [2.1425, -11.3561, 0.9602], [2.1425, -9.7827, 6.7404], [2.1425, -11.3493, 4.8024], [-14.9974, -9.7545, 10.5372], [-6.4275, -0.8646, 8.6052], [-4.2918, -15.0392, 2.8829], [-4.2971, -16.6317, 0.9601], [-4.2668, -4.4797, 2.8786], [-4.2413, -6.0649, 0.9601], [-2.2129, -20.3541, 2.9347], [6.3738, -11.3906, 0.9602], [-10.7124, -9.7752, 6.7212], [-10.7238, -11.3741, 4.8175], [2.1426, 2.1537, 0.9603], [-10.6841, -6.7519, 10.5559], [-10.7227, -14.3607, 8.6349], [-6.4275, -6.7691, 6.7149], [-6.4275, -14.3683, 4.802], [-6.4275, -6.7599, 10.5625], [-6.4275, -14.361, 8.6441], [-4.2854, -1.4935, 6.7201], [-4.2712, -9.0823, 4.7947], [-12.8477, -12.0327, 10.5594], [-4.3051, -9.0778, 8.6168], [-4.2854, -12.0558, 6.7223], [-4.3051, -19.64, 4.8258], [-4.3041, -12.0538, 10.5512], [-12.8412, -9.0824, 8.648], [-2.1141, -6.7518, 2.8865], [-2.1605, -14.3412, 0.9601], [-2.1425, -6.7706, 6.7211], [-2.1528, -14.3606, 4.8075], [-10.7409, -17.3143, 10.5559], [-2.1323, -14.3607, 8.6349], [-8.5772, -12.0327, 2.8831], [0.0102, -9.0826, 0.9602], [-8.5696, -12.0558, 6.7223], [0.0201, -9.0777, 4.8258], [-8.5509, -12.0538, 10.5512], [-0.0137, -9.0824, 8.648], [-6.4276, -6.6743, 2.9468], [2.1425, -3.7786, 0.96], [0.019, -12.0537, 2.8913], [-0.322, -19.6721, 0.9601], [0.0004, -12.0558, 6.7202], [-8.5837, -9.0822, 4.7947], [-8.5772, -1.4703, 10.5594], [-8.5499, -9.0778, 8.6167], [2.1425, -6.7599, 2.8799], [2.1424, -14.365, 0.96], [-6.4275, -17.3315, 6.7275], [-6.4275, -3.7987, 4.7982], [-6.4277, -17.2368, 10.4956], [-6.4275, -3.8061, 8.6404], [-4.2777, -12.0327, 2.8832], [4.2748, -9.0826, 0.9602], [4.266, -12.0537, 2.8913], [-3.963, -9.11, 0.9601], [-2.1709, -17.3142, 2.8865], [-2.1245, -3.7789, 0.96], [-2.1425, -17.333, 6.7212], [-2.1323, -3.7982, 4.8074]]}}}, {"form": 2, "energy, eV": {"r²SCAN": 0.36, "PBEsol": 0.66, "RPBE": 0.48}, "in r²SCAN": {"parts": [{"part": "Si interstitial", "neighbours": {"Si": "1 at 2.12", "Y": "1 at 2.39, 4 at 2.86"}}], "other atoms far off any site, with that distance": [["Si", 0.83], ["Y", 0.68]]}}, {"form": 3, "energy, eV": {"r²SCAN": 0.36, "PBEsol": 0.4, "RPBE": 0.38}, "in r²SCAN": {"parts": [{"part": "Si interstitial", "neighbours": {"Si": "2 at 2.35", "Y": "2 at 2.51, 2 at 2.86"}}]}}], "hops, with energies likewise": [{"hop": 1, "from form": 1, "to form": 3, "moves": ["Si goes 1.26 Å along about ⟨010⟩"], "saddle, eV": {"r²SCAN": 0.56, "PBEsol": 0.42, "RPBE": 0.49}}, {"hop": 2, "from form": 1, "to form": 2, "moves": ["Si goes 1.92 Å along about ⟨001⟩"], "saddle, eV": {"r²SCAN": 0.81, "PBEsol": 0.89, "RPBE": 0.79}, "r²SCAN Vineyard prefactor from form 1, THz": 6.5}, {"hop": 3, "from form": 1, "to form": 1, "moves": ["Si goes 2.32 Å, from Si's site to off the sites", "Si goes 2.32 Å, from off the sites to Si's site"], "saddle, eV": {"r²SCAN": 0.99, "PBEsol": 1.22, "RPBE": 0.99}, "r²SCAN Vineyard prefactor from form 1, THz": 8.2}, {"hop": 4, "from form": 2, "to form": 1, "moves": ["Si goes 2.12 Å along about ⟨010⟩, from Si's site to off the sites", "Si goes 1.36 Å along about ⟨010⟩, from off the sites to Si's site"], "saddle, eV": {"r²SCAN": 1.06, "PBEsol": 1.26, "RPBE": 1.07}, "r²SCAN Vineyard prefactor from form 1, THz": 16.0}, {"hop": 5, "from form": 2, "to form": 1, "moves": ["Si goes 2.38 Å"], "saddle, eV": {"r²SCAN": 1.23, "PBEsol": 1.32, "RPBE": 1.22}, "r²SCAN Vineyard prefactor from form 1, THz": 7.6}], "directions": {"along a": {"the hops in one period of r²SCAN's route, each in some orientation and sense": [5, 4], "limiting hop": {"r²SCAN": 5, "PBEsol": 5, "RPBE": 5}, "migration barrier, eV": {"r²SCAN": 1.23, "PBEsol": 1.32, "RPBE": 1.22, "spread": "0.10 eV, or 8% of their mean size"}, "activation energy, with its formation, eV": {"r²SCAN": 4.41, "PBEsol": 4.18, "RPBE": 4.15, "spread": "0.25 eV, or 6% of their mean size"}, "r²SCAN migration volume": 4.5, "rates": {"r²SCAN unstable mode, i THz": 3.8, "r²SCAN Vineyard prefactor from form 1, in the fixed cell, THz": 7.6, "prefactor with thermal expansion, as used, THz": 20.0, "log10 of the passages over one such saddle each way, per second, over the number of defects in the lowest form": {"100 °C": {"r²SCAN": -3.3, "PBEsol": -4.5, "RPBE": -3.2, "spread": 1.3}, "300 °C": {"r²SCAN": 2.5, "PBEsol": 1.7, "RPBE": 2.6, "spread": 0.9}, "400 °C": {"r²SCAN": 4.1, "PBEsol": 3.4, "RPBE": 4.2, "spread": 0.8}}}, "log10 of the defect's own diffusion coefficient at 300 °C, in cm²/s": {"r²SCAN": -12.5, "PBEsol": -13.3, "RPBE": -12.5}, "limiting saddle, in r²SCAN": {"moving atoms": [{"element": "Si", "off the straight line": 0.35, "neighbours": {"Si": "1 at 2.25", "Y": "1 at 2.47, 2 at 2.56"}, "Bader charge": -1.04, "Bader volume": 23.4}], "structure": {"elements, in order": "Si49Y48", "positions": [[-10.7515, -11.475, 8.5642], [-6.4599, -9.7556, 6.7466], [-6.4486, -11.3689, 4.838], [-6.4549, -9.7437, 10.562], [-6.4492, -11.3426, 8.6512], [-4.2751, -4.5036, 6.7125], [-4.275, -6.083, 4.7966], [-4.2719, -4.4898, 10.5619], [-4.2809, -6.0852, 8.643], [-4.2861, -15.0128, 6.7064], [-4.275, -16.6453, 4.8051], [-4.2804, -15.0059, 10.5619], [-4.2527, -16.5727, 8.5984], [-2.1504, -9.8044, 2.921], [-2.1815, -11.475, 1.0375], [-2.1468, -9.753, 6.7234], [-2.1482, -11.3703, 4.8205], [-2.1486, -9.7455, 10.562], [-2.1471, -11.3276, 8.6432], [0.0247, -4.4685, 2.9199], [0.0607, -6.026, 1.0177], [-8.5569, -15.063, 6.7328], [0.0059, -6.0751, 4.811], [-8.5504, -15.07, 10.562], [-8.5369, -16.657, 8.6563], [-6.4962, -9.7837, 2.9527], [-6.4447, -11.3804, 0.9763], [0.0131, -15.063, 2.8689], [0.0331, -16.657, 0.9454], [-8.5453, -4.4685, 6.6818], [0.0059, -16.6375, 4.7907], [-8.455, -4.3393, 10.5619], [-8.5093, -6.026, 8.584], [2.11, -9.7556, 2.8552], [2.1208, -11.3426, 0.9506], [2.0738, -9.7836, 6.649], [2.1214, -11.3689, 4.7638], [-15.0465, -9.8103, 10.562], [-6.4447, -0.818, 8.6254], [-4.2751, -15.066, 2.8892], [-4.2809, -16.6476, 0.9587], [-4.286, -4.4505, 2.8953], [-4.2527, -6.0104, 1.0033], [-2.1468, -20.3153, 2.8783], [6.4229, -11.3276, 0.9586], [-10.7204, -9.8044, 6.6807], [-10.7182, -11.3703, 4.7812], [-10.6264, -10.1481, 10.562], [-11.8997, -8.2893, 10.562], [-10.4962, -6.2513, 10.562], [-10.7021, -14.4061, 8.6301], [-6.4177, -6.7642, 6.7137], [-6.4234, -14.3596, 4.8122], [-6.4399, -6.7378, 10.562], [-6.426, -14.348, 8.6426], [-4.314, -1.5282, 6.6592], [-4.3017, -9.0829, 4.8318], [-12.8773, -12.0699, 10.562], [-4.2977, -9.0703, 8.6473], [-4.297, -12.0266, 6.7322], [-4.3017, -19.6453, 4.7699], [-4.2958, -12.026, 10.562], [-12.9704, -9.1786, 8.4081], [-2.1293, -6.7486, 2.8872], [-2.1321, -14.4061, 0.9716], [-2.1323, -6.7675, 6.7248], [-2.1357, -14.3613, 4.7921], [-10.7042, -17.3318, 10.562], [-2.1151, -14.2826, 8.5709], [-8.5778, -12.0447, 2.8934], [-0.0631, -9.0543, 0.9318], [-8.5729, -12.0607, 6.7228], [-0.0227, -9.0717, 4.7812], [-8.5507, -12.0944, 10.562], [0.0084, -9.0774, 8.6407], [-6.4092, -6.7631, 2.8699], [2.1777, -3.7837, 0.9824], [-0.0029, -12.0607, 2.879], [0.0084, -19.6398, 0.961], [-0.0078, -12.0447, 6.7083], [-8.5927, -9.0718, 4.8205], [-8.5764, -1.4564, 10.562], [-8.6331, -9.0543, 8.67], [2.1523, -6.7642, 2.888], [2.144, -14.348, 0.9592], [-6.4092, -17.3254, 6.7318], [-6.4234, -3.7973, 4.7895], [-6.3248, -17.3734, 10.562], [-6.3923, -3.7837, 8.6193], [-4.314, -12.0905, 2.9425], [4.2723, -9.0704, 0.9544], [4.2729, -12.0266, 2.8695], [-4.4004, -9.1786, 1.1936], [-2.1323, -17.3298, 2.8769], [-2.1151, -3.7203, 1.0308], [-2.1293, -17.3109, 6.7145], [-2.1357, -3.7989, 4.8096]]}}}, "along b": {"the hops in one period of r²SCAN's route, each in some orientation and sense": [5, 4], "limiting hop": {"r²SCAN": 5, "PBEsol": 5, "RPBE": 5}, "energies and rates": "the same as along a", "log10 of the defect's own diffusion coefficient at 300 °C, in cm²/s": {"r²SCAN": -11.7, "PBEsol": -12.6, "RPBE": -11.7}}, "along c": {"the hops in one period of r²SCAN's route, each in some orientation and sense": [2, 2], "limiting hop": {"r²SCAN": 2, "PBEsol": 2, "RPBE": 2}, "migration barrier, eV": {"r²SCAN": 0.81, "PBEsol": 0.89, "RPBE": 0.79, "spread": "0.10 eV, or 12% of their mean size"}, "activation energy, with its formation, eV": {"r²SCAN": 3.99, "PBEsol": 3.76, "RPBE": 3.73, "spread": "0.26 eV, or 7% of their mean size"}, "r²SCAN migration volume": 4.4, "rates": {"r²SCAN unstable mode, i THz": 3.2, "r²SCAN Vineyard prefactor from form 1, in the fixed cell, THz": 6.5, "prefactor with thermal expansion, as used, THz": 17.0, "log10 of the passages over one such saddle each way, per second, over the number of defects in the lowest form": {"100 °C": {"r²SCAN": 2.3, "PBEsol": 1.2, "RPBE": 2.5, "spread": 1.3}, "300 °C": {"r²SCAN": 6.1, "PBEsol": 5.4, "RPBE": 6.2, "spread": 0.8}, "400 °C": {"r²SCAN": 7.2, "PBEsol": 6.5, "RPBE": 7.3, "spread": 0.8}}}, "log10 of the defect's own diffusion coefficient at 300 °C, in cm²/s": {"r²SCAN": -9.0, "PBEsol": -9.7, "RPBE": -8.9}, "limiting saddle, in r²SCAN": {"moving atoms": [{"element": "Si", "off the straight line": 0.15, "neighbours": {"Si": "1 at 2.22", "Y": "1 at 2.46, 2 at 2.63, 1 at 3.04"}}], "structure": {"elements, in order": "Si49Y48", "positions": [[-10.6598, -9.7918, 10.5104], [-10.6863, -11.3651, 8.6051], [-6.4275, -9.7429, 6.6757], [-6.4275, -11.4603, 4.8491], [-6.4275, -9.7692, 10.5467], [-6.4275, -11.3536, 8.6224], [-4.2587, -4.4522, 6.7671], [-4.219, -6.0017, 4.8657], [-4.2779, -4.5103, 10.5598], [-4.2728, -6.0804, 8.6439], [-4.3008, -15.0566, 6.7484], [-4.2924, -16.6507, 4.8193], [-4.2819, -15.0561, 10.5851], [-4.3014, -16.6568, 8.6756], [-2.1314, -9.7676, 2.8894], [-2.1075, -11.3854, 0.9385], [-2.1751, -9.7495, 6.6935], [-2.1601, -11.3407, 4.7979], [-2.1952, -9.7918, 10.5104], [-2.1687, -11.365, 8.6051], [0.0092, -4.5212, 2.8886], [-0.0064, -6.1071, 0.9612], [-8.5542, -15.0567, 6.7484], [0.0074, -6.0884, 4.8193], [-8.5731, -15.0561, 10.5851], [-8.5536, -16.6568, 8.6756], [-6.4275, -10.2614, 2.8067], [-6.4275, -11.6006, 0.8492], [-0.0818, -14.9485, 2.9064], [-0.0226, -16.5892, 0.9888], [-8.5963, -4.4522, 6.7672], [-0.0661, -16.564, 4.8657], [-8.5771, -4.5103, 10.5598], [-8.5822, -6.0804, 8.6439], [2.1425, -9.7542, 2.8805], [2.1425, -11.3465, 0.9585], [2.1425, -9.7581, 6.7302], [2.1425, -11.3314, 4.804], [-14.9975, -9.8564, 10.5608], [-6.4275, -0.8073, 8.6188], [-4.2942, -15.0835, 2.8886], [-4.2786, -16.6694, 0.9612], [-4.2032, -4.3862, 2.9063], [-4.2624, -6.0268, 0.9888], [-2.1536, -20.3299, 2.8894], [6.3925, -11.3854, 0.9385], [-10.6799, -9.7495, 6.6935], [-10.6949, -11.3407, 4.7979], [2.1425, 2.2762, 1.7918], [-10.7212, -6.7744, 10.5843], [-10.6907, -14.364, 8.6581], [-6.4275, -6.7363, 6.7244], [-6.4275, -14.3958, 4.8131], [-6.4275, -6.7796, 10.5507], [-6.4275, -14.3657, 8.6641], [-4.266, -1.4701, 6.7125], [-4.368, -9.0529, 4.681], [-12.8248, -12.0765, 10.517], [-4.3055, -9.0735, 8.6156], [-4.2882, -12.0462, 6.7165], [-4.2864, -19.6355, 4.8099], [-4.3016, -12.0537, 10.5438], [-12.8509, -9.0929, 8.6471], [-2.1297, -6.751, 2.8975], [-2.1667, -14.3507, 0.9559], [-2.1275, -6.7646, 6.7362], [-2.1849, -14.3374, 4.8306], [-10.7038, -17.3367, 10.5843], [-2.1643, -14.3639, 8.6581], [-8.6145, -12.1315, 2.8564], [0.0034, -9.0901, 0.9534], [-8.5668, -12.0462, 6.7165], [0.0014, -9.0732, 4.8099], [-8.5534, -12.0537, 10.5437], [-0.0041, -9.0929, 8.6471], [-6.4275, -6.2177, 3.1246], [2.1425, -3.8966, 0.9425], [-0.0051, -12.0179, 2.8891], [-0.174, -19.7241, 0.8975], [-0.019, -12.0325, 6.7125], [-8.4871, -9.0529, 4.681], [-8.6002, -1.5142, 10.517], [-8.5495, -9.0735, 8.6156], [2.1425, -6.7817, 2.8879], [2.1425, -14.3149, 0.9523], [-6.4275, -17.3369, 6.7425], [-6.4275, -3.6998, 4.8887], [-6.4275, -17.3618, 10.658], [-6.4275, -3.8087, 8.6435], [-4.2405, -12.1314, 2.8563], [4.2816, -9.0901, 0.9534], [4.2901, -12.0179, 2.8891], [-4.111, -9.1617, 0.8974], [-2.1553, -17.3134, 2.8975], [-2.1183, -3.7884, 0.9559], [-2.1575, -17.3269, 6.7362], [-2.1001, -3.7751, 4.8306]]}}}}, "for reference, copper's vacancy, calculated alike": {"migration barrier, eV": {"r²SCAN": 0.81, "PBEsol": 0.82, "RPBE": 0.69}, "activation energy, with its formation, eV": {"r²SCAN": 1.96, "PBEsol": 2.07, "RPBE": 1.68}}, "doubts": ["Some of these results are doubtful; see the notes after them."], "notes_on_the_results": {"doubts": ["The potential's search left paths untried or unsettled that might be lower."]}, "run_times": ["r²SCAN relaxation of the crystal, and its stresses in each functional, in our DFT code (4 atoms): 77 s on 16 vCPUs (AMD EPYC).", "r²SCAN relaxation in our DFT code (96 atoms): 11 s on 16 vCPUs (Intel Xeon).", "r²SCAN single point, with a search for lower electronic states, in our DFT code (96 atoms): 1,025 s on 16 vCPUs (AMD EPYC).", "PBEsol single point, with a search for lower electronic states, in our DFT code (96 atoms): 117 s on 16 vCPUs (AMD EPYC).", "RPBE single point, with a search for lower electronic states, in our DFT code (96 atoms): 107 s on 16 vCPUs (AMD EPYC).", "r²SCAN vibrations in our DFT code, 5 runs (96 to 97 atoms): 10 to 241 s each on one H200.", "search for forms and paths on a learned potential (97 atoms): 11,273 s on 16 vCPUs (AMD EPYC).", "r²SCAN single points on proposed structures in our DFT code, 4 runs (97 atoms): 9 to 15 s each on one H200.", "r²SCAN relaxation in our DFT code, 8 runs (97 atoms): 8 to 14 s each on one H200.", "r²SCAN climbing-image elastic band in our DFT code, 9 runs (97 atoms): 14 to 29 s each on one H200.", "r²SCAN single point, with a search for lower electronic states, in our DFT code, 8 runs (97 atoms): 17 to 35 s each on one H200.", "PBEsol single point, with a search for lower electronic states, in our DFT code, 8 runs (97 atoms): 11 to 14 s each on one H200.", "RPBE single point, with a search for lower electronic states, in our DFT code, 8 runs (97 atoms): 11 to 18 s each on one H200."]}